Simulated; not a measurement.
{"material": "Fm-3m TaC(100) on Amm2 BaTiO₃(100)", "family": "metals on semiconductors and insulators", "design": {"substrate": "BaTiO3 Amm2", "film": "TaC", "fit": 1}, "method": "One abrupt interface between two stoichiometric slabs in vacuum, at 0 K, with the film strained to the substrate. Indices are on the axes of each space group's standard setting. Each crystal was relaxed beforehand in r²SCAN+rVV10 in VASP. The learned potential PET-MAD ranked its faces and endings, and with D3 chose the arrangement, and but for magnetic metals and some other magnets set the film's thinning and inner displacements and each slab's far face, which DFT holds as they are. r²SCAN+rVV10 in our DFT code (PAW, 480 eV, dipole correction) relaxed up to 6 Å on each side of the interface, and the same atoms of each slab alone, for up to three pairs of endings. The values are those of the pair with the highest work of separation less the cost of its two cuts, which is the potential's less what the bare slabs gain in DFT. Band edges are those of the unstrained bulk crystals in HSE06, plus any spin–orbit shift from r²SCAN in VASP, lined up by the atoms' potentials in each slab's middle, and followed to the interface along any field there.", "check_against_measurements": {"summary": "The barriers were compared with published measurements on 249 pairs, whatever face was measured and with a pair's two barriers related by its measured gap, and were 0.45 eV off for electrons and 0.53 for holes (root mean square), with the largest misses on wide gaps. Their differences between two substrates under one metal beat predicting none, though for electrons only narrowly without the gaps of over 5 eV, but those between two metals on one substrate didn't: they were 0.44 eV off against 0.38, though 70% of those measured at 0.2 eV or more had the right sign. The works were compared with those of 62 pairs, mostly from liquid drops on ceramics or glass and then raised by 28% (the median by which the solid metals' calculated surface energies exceed their liquids' measured surface tensions), and were 0.76 J/m² too high on average, most of all on nitrides, SiC and diamond, and their differences were worse than predicting none (1.04 against 0.54 J/m²). The dipole is unchecked. Where two metals' barriers were calculated to differ by 0.65 eV or more, the measured difference was typically a third of that, so a ranking of metals is the calculation's, and may not hold in real contacts. The 25 electron barriers that were calculated at 0.6 eV or less, with 1.5 eV or more for holes, were 0.5 eV too low on average. About a fifth of the library was added after this comparison: most of its magnets, ordered alloys and semimetals, every crystal of over 24 atoms, and those with Pr, Nd or a noble gas. Eleven electron barriers with those metals, seven of them Cr's, were then 0.77 eV off, or 0.43 without Cr on BN, which was 2.2 eV too low. Three more were stopped unfinished.", "properties": {"electron barrier": {"bar": "missed, with an error in a change of substrate of 0.63 eV, against a bar of 0.40 and 1.31 for predicting no change", "least_change_taken_as_resolved": "0.65 eV"}, "hole barrier": {"bar": "missed, with an error in a change of substrate of 0.80 eV, against a bar of 0.40 and 1.71 for predicting no change", "least_change_taken_as_resolved": "0.8 eV"}}, "failed": {"a barrier's change between two metals on one substrate": "an error of 0.44 eV, against a bar of 0.40 and 0.38 for predicting no change", "work of separation": "an error in a change of 1.04 J/m², against a bar of 0.45 and 0.54 for predicting no change"}}, "warnings": ["Nothing tests how far the two crystals would react in time, or whether this interface could be grown. Other faces, endings or oxygen contents can give very different values."], "caution": "Some of these results are doubtful; see the notes after them.", "substrate": {"formula": "BaTiO3", "space_group": "Amm2", "lattice_lengths_A": [3.972, 5.668, 5.683], "face": "(100)", "cells_in_the_ending": 1, "outer_planes_before_relaxing": "TiO₂, BaO at 2.0 Å", "on_the_relaxed_bare_face": "each element's outermost atom lies at a depth of 0.0 Å for O, 0.1 Å for Ti and 1.9 Å for Ba", "hse06_gap_eV": 3.52, "r2scan_rvv10_gap_without_spin_orbit_coupling_eV": 2.44, "spin_orbit_coupling_included": true, "bare_ionisation_energy_eV": 7.51, "bare_electron_affinity_eV": 4.0}, "film": {"formula": "TaC", "space_group": "Fm-3m", "lattice_lengths_A": [4.455, 4.455, 4.455], "face": "(100)", "cells_in_the_ending": 1, "outer_planes_before_relaxing": "TaC, TaC at 2.2 Å", "on_the_relaxed_bare_face": "each element's outermost atom lies at a depth of 0.0 Å for C and 0.2 Å for Ta", "note": "The lattice lengths are the unstrained crystal's, and the bare levels the strained film's.", "bare_work_function_eV": 3.62}, "fit": "8 cells of TaC(100) on 5 of BaTiO₃(100), with [010] along [031], in 80.5 Å² and 221 atoms; the film is strained by +0.9% and +0.6% in the plane and +0.0% along its normal", "values": {"electron_barrier_eV": 0.14, "hole_barrier_eV": 3.38, "work_of_separation_J_per_m2": 1.49, "shortest_distance_across_A": 2.05, "interface_dipole_eV": -0.52}, "standard_errors": {"electron_barrier_eV": 0.2, "hole_barrier_eV": 0.2, "interface_dipole_eV": 0.2}, "definitions": {"electron_barrier_eV": "The substrate's conduction edge less the Fermi level.", "hole_barrier_eV": "The Fermi level less the substrate's valence edge.", "work_of_separation_J_per_m2": "The energy to part the interface into two relaxed slabs, with the film still strained.", "shortest_distance_across_A": "The shortest distance between an atom of the substrate and one of the film.", "interface_dipole_eV": "How far joining raises the film's levels against the substrate's, from where a common vacuum level puts them.", "standard_errors": "Rough allowances for tied endings, a field in a slab, charge in r²SCAN's bands or a semimetal's gap on the k-mesh. They aren't statistical, and leave out the method's own error."}, "search": ["the learned potential PET-MAD, with D3's dispersion, relaxed 32 placings of 2 pairs of endings, and has a work of separation of 1.50 J/m² for this one", "BaTiO₃ ends, before relaxing and in one cell of its face, in TiO₂, BaO at 2.0 Å", "TaC ends, before relaxing and in one cell of its face, in TaC, TaC at 2.2 Å"], "other_endings": ["in the same DFT with BaTiO₃ ending in BaO, TiO₂ at 2.0 Å, which ranks 0.68 J/m² behind: electron barrier 0.72 eV, hole barrier 2.79 eV, dipole +2.50 eV and work of separation 0.82 J/m², with a bare ionisation energy of 3.91 eV for BaTiO₃ and Ta–O nearest across (its joined cell's furthest atom, of O, moved 1.01 Å; less sure, for the start of a reaction or of mixing)"], "bonding": "shortest distance across 2.05 Å (Ta–O, the film's atom first); contacts within 1.17 times their covalent radii and 0.7 Å of both atoms' shortest: Ta–O 9.9 per nm² at 2.05–2.29 Å, C–Ti 3.7 per nm² at 2.23–2.64 Å, Ta–Ti 1.2 per nm² at 2.96 Å", "structure": {"cell_A": [[-8.016, 4.013, 0.0], [-4.035, -8.027, 0.0], [0.0, 0.0, 44.8]], "symbols": "Ba O Ti O O Ba O Ti O O Ba O Ti O O Ba O Ti O O Ba O Ti O O Ba O Ti O O Ba O Ti O O Ba O Ti O O Ba O Ti O O Ba O Ti O O Ba O Ti O O Ba O Ti O O Ba O Ti O O Ba O Ti O O Ba O Ti O O Ba O Ti O O Ba O Ti O O Ba O Ti O O Ba O Ti O O Ba O Ti O O Ba O Ti O O Ba O Ti O O Ba O Ti O O Ba O Ti O O Ba O Ti O O Ta C Ta C Ta C Ta C Ta C Ta C Ta C Ta C Ta C Ta C Ta C Ta C Ta C Ta C Ta C Ta C Ta C Ta C Ta C Ta C Ta C Ta C Ta C Ta C Ta C Ta C Ta C Ta C Ta C Ta C Ta C Ta C Ta C Ta C Ta C Ta C Ta C Ta C Ta C Ta C Ta C Ta C Ta C Ta C Ta C Ta C Ta C Ta C", "substrate_atoms": 125, "positions_from_the_learned_potential_A": [[-8.03, -4.02, 6.78], [-5.97, -1.95, 6.73], [-6.05, -2.04, 8.63], [-5.99, -3.95, 8.64], [-7.97, -1.97, 8.64], [-8.03, -4.01, 10.68], [-5.97, -1.95, 10.67], [-6.07, -2.05, 12.64], [-5.98, -3.93, 12.64], [-7.95, -1.96, 12.64], [-8.03, -4.01, 14.63], [-5.97, -1.95, 14.63], [-6.07, -2.05, 16.61], [-5.98, -3.93, 16.61], [-7.95, -1.96, 16.61], [-8.03, -4.01, 18.6], [-5.97, -1.95, 18.6], [-6.04, -2.04, 20.54], [-5.99, -3.93, 20.64], [-7.95, -1.97, 20.58], [-8.02, -4.02, 22.56], [-6.03, -1.84, 22.62], [-6.0, -2.4, 24.44], [-5.84, -4.07, 24.06], [-7.94, -2.36, 24.77], [-8.02, -0.0, 6.78], [-5.96, 2.06, 6.73], [-6.04, 1.97, 8.63], [-5.98, 0.07, 8.64], [-7.96, 2.05, 8.64], [-8.02, 0.0, 10.68], [-5.96, 2.06, 10.67], [-6.06, 1.97, 12.64], [-5.97, 0.08, 12.64], [-7.94, 2.06, 12.64], [-8.02, 0.01, 14.63], [-5.96, 2.06, 14.63], [-6.06, 1.97, 16.61], [-5.97, 0.08, 16.61], [-7.94, 2.06, 16.61], [-8.02, 0.01, 18.6], [-5.96, 2.06, 18.6], [-6.04, 1.97, 20.52], [-5.95, 0.11, 20.62], [-7.93, 2.06, 20.62], [-8.0, -0.01, 22.51], [-5.9, 2.21, 22.6], [-6.47, 2.37, 24.42], [-5.72, 0.82, 24.93], [-8.15, 2.07, 24.05], [-4.02, -4.02, 6.78], [-1.96, -1.95, 6.73], [-2.04, -2.04, 8.63], [-9.99, 0.07, 8.64], [-3.95, -1.97, 8.64], [-4.02, -4.01, 10.68], [-1.96, -1.95, 10.67], [-2.05, -2.05, 12.64], [-9.98, 0.08, 12.64], [-3.94, -1.96, 12.64], [-4.02, -4.01, 14.63], [-1.96, -1.95, 14.63], [-2.05, -2.05, 16.61], [-9.98, 0.08, 16.61], [-3.94, -1.96, 16.61], [-4.02, -4.01, 18.6], [-1.96, -1.95, 18.6], [-2.1, -2.01, 20.52], [-9.96, 0.09, 20.57], [-3.98, -1.96, 20.55], [-3.93, -4.03, 22.41], [-2.23, -2.0, 22.62], [-2.08, -2.07, 24.51], [-9.42, 0.09, 24.78], [-4.21, -1.84, 24.75], [-4.01, -0.0, 6.78], [-5.98, -5.96, 6.73], [-6.06, -6.05, 8.63], [-1.97, 0.07, 8.64], [-7.98, -5.98, 8.64], [-4.01, 0.0, 10.68], [-5.98, -5.96, 10.67], [-6.08, -6.06, 12.64], [-1.96, 0.08, 12.64], [-7.96, -5.97, 12.64], [-4.01, 0.01, 14.63], [-5.98, -5.97, 14.63], [-6.08, -6.06, 16.61], [-1.96, 0.08, 16.61], [-7.96, -5.97, 16.61], [-4.01, 0.01, 18.6], [-5.98, -5.97, 18.6], [-6.08, -6.08, 20.53], [-1.97, 0.04, 20.55], [-7.93, -5.98, 20.62], [-4.06, 0.13, 22.83], [-5.86, -6.19, 22.61], [-5.61, -6.13, 24.53], [-1.84, -0.19, 24.78], [-7.29, -5.86, 24.96], [-8.01, 4.01, 6.78], [-9.98, -1.95, 6.73], [-10.07, -2.04, 8.63], [-10.0, -3.95, 8.64], [-3.96, -5.98, 8.64], [-12.04, -4.01, 10.68], [-9.98, -1.95, 10.67], [-10.08, -2.05, 12.64], [-10.0, -3.93, 12.64], [-3.95, -5.97, 12.64], [-12.05, -4.01, 14.63], [-9.98, -1.95, 14.63], [-10.08, -2.05, 16.61], [-10.0, -3.93, 16.61], [-3.95, -5.97, 16.61], [-12.05, -4.01, 18.6], [-9.98, -1.95, 18.6], [-10.02, -2.03, 20.5], [-9.98, -3.91, 20.57], [-3.92, -5.97, 20.56], [-4.01, -7.97, 22.37], [-9.94, -1.93, 22.69], [-9.92, -1.83, 24.68], [-10.48, -3.74, 24.78], [-3.77, -5.29, 24.79], [-2.79, -2.69, 37.85], [-4.8, -1.69, 38.07], [-3.81, -4.7, 35.72], [-2.8, -2.7, 35.79], [-2.8, -2.7, 33.55], [-8.81, 0.31, 33.55], [-3.81, -4.69, 31.29], [-2.79, -2.7, 31.33], [-2.76, -2.69, 29.09], [-3.81, -4.68, 29.06], [-3.89, -4.73, 26.89], [-2.72, -2.65, 26.81], [-6.8, -0.69, 37.85], [-8.81, 0.32, 38.07], [-7.81, -2.7, 35.72], [-6.81, -0.69, 35.79], [-6.81, -0.69, 33.55], [-4.8, -1.69, 33.55], [-7.82, -2.69, 31.3], [-6.81, -0.69, 31.36], [-6.8, -0.72, 29.15], [-7.84, -2.7, 29.09], [-7.79, -2.65, 26.93], [-6.78, -0.74, 26.87], [-7.8, 2.32, 37.85], [-1.79, -0.69, 38.07], [-8.81, 0.31, 35.72], [-7.8, 2.32, 35.79], [-7.8, 2.32, 33.55], [-5.8, 1.32, 33.55], [-8.81, 0.31, 31.29], [-7.8, 2.32, 31.33], [-7.8, 2.31, 29.09], [-8.79, 0.3, 29.06], [-8.81, 0.34, 26.9], [-7.76, 2.3, 26.77], [-4.81, -6.71, 37.85], [-6.82, -5.7, 38.07], [-1.79, -0.69, 35.72], [-4.82, -6.71, 35.79], [-4.82, -6.71, 33.55], [-10.83, -3.7, 33.55], [-1.78, -0.7, 31.31], [-4.82, -6.7, 31.34], [-4.83, -6.68, 29.11], [-1.77, -0.68, 29.11], [-1.77, -0.54, 26.95], [-4.88, -6.64, 26.83], [-3.79, 0.32, 37.85], [-5.79, 1.32, 38.07], [-4.8, -1.69, 35.72], [-3.79, 0.31, 35.79], [-3.79, 0.31, 33.55], [-1.79, -0.69, 33.55], [-4.8, -1.7, 31.3], [-3.79, 0.31, 31.38], [-3.79, 0.31, 29.21], [-4.78, -1.7, 29.1], [-4.66, -1.69, 26.95], [-3.78, 0.31, 26.97], [-8.82, -4.7, 37.85], [-10.82, -3.7, 38.07], [-5.8, 1.32, 35.72], [-8.82, -4.7, 35.79], [-8.82, -4.7, 33.55], [-6.82, -5.71, 33.55], [-5.81, 1.31, 31.32], [-8.83, -4.7, 31.37], [-8.86, -4.71, 29.18], [-5.8, 1.29, 29.13], [-5.78, 1.17, 26.97], [-8.87, -4.72, 26.92], [-9.81, -1.69, 37.85], [-3.8, -4.7, 38.07], [-10.83, -3.7, 35.72], [-9.82, -1.69, 35.79], [-9.82, -1.69, 33.55], [-7.81, -2.7, 33.55], [-10.84, -3.7, 31.3], [-9.82, -1.69, 31.33], [-9.84, -1.68, 29.08], [-10.85, -3.69, 29.09], [-10.78, -3.8, 26.94], [-9.85, -1.72, 26.85], [-5.81, -3.7, 37.85], [-7.81, -2.69, 38.07], [-6.82, -5.71, 35.72], [-5.81, -3.7, 35.79], [-5.81, -3.7, 33.55], [-3.81, -4.7, 33.55], [-6.82, -5.7, 31.33], [-5.81, -3.7, 31.33], [-5.81, -3.68, 29.09], [-6.84, -5.69, 29.14], [-6.97, -5.65, 27.0], [-5.82, -3.65, 26.77]], "relaxed_positions_A": [[-8.03, -4.02, 6.78], [-5.97, -1.95, 6.73], [-6.05, -2.04, 8.63], [-5.99, -3.95, 8.64], [-7.97, -1.97, 8.64], [-8.03, -4.01, 10.68], [-5.97, -1.95, 10.67], [-6.07, -2.05, 12.64], [-5.98, -3.93, 12.64], [-7.95, -1.96, 12.64], [-8.03, -4.01, 14.63], [-5.97, -1.95, 14.63], [-6.07, -2.05, 16.61], [-5.98, -3.93, 16.61], [-7.95, -1.96, 16.61], [-8.03, -4.01, 18.6], [-5.97, -1.95, 18.6], [-5.98, -2.0, 20.54], [-6.0, -3.95, 20.65], [-7.99, -1.97, 20.59], [-8.01, -4.0, 22.53], [-6.06, -1.84, 22.67], [-6.05, -2.41, 24.46], [-5.86, -4.09, 24.09], [-7.97, -2.42, 24.85], [-8.02, -0.0, 6.78], [-5.96, 2.06, 6.73], [-6.04, 1.97, 8.63], [-5.98, 0.07, 8.64], [-7.96, 2.05, 8.64], [-8.02, 0.0, 10.68], [-5.96, 2.06, 10.67], [-6.06, 1.97, 12.64], [-5.97, 0.08, 12.64], [-7.94, 2.06, 12.64], [-8.02, 0.01, 14.63], [-5.96, 2.06, 14.63], [-6.06, 1.97, 16.61], [-5.97, 0.08, 16.61], [-7.94, 2.06, 16.61], [-8.02, 0.01, 18.6], [-5.96, 2.06, 18.6], [-6.0, 2.0, 20.53], [-5.96, 0.1, 20.63], [-7.96, 2.05, 20.64], [-8.0, 0.0, 22.51], [-5.88, 2.22, 22.65], [-6.43, 2.4, 24.42], [-5.75, 0.86, 24.99], [-8.13, 2.08, 24.08], [-4.02, -4.02, 6.78], [-1.96, -1.95, 6.73], [-2.04, -2.04, 8.63], [-9.99, 0.07, 8.64], [-3.95, -1.97, 8.64], [-4.02, -4.01, 10.68], [-1.96, -1.95, 10.67], [-2.05, -2.05, 12.64], [-9.98, 0.08, 12.64], [-3.94, -1.96, 12.64], [-4.02, -4.01, 14.63], [-1.96, -1.95, 14.63], [-2.05, -2.05, 16.61], [-9.98, 0.08, 16.61], [-3.94, -1.96, 16.61], [-4.02, -4.01, 18.6], [-1.96, -1.95, 18.6], [-2.05, -1.97, 20.53], [-9.96, 0.05, 20.59], [-4.01, -1.96, 20.57], [-3.93, -4.04, 22.43], [-2.25, -2.02, 22.68], [-2.01, -2.06, 24.51], [-9.4, 0.06, 24.84], [-4.31, -1.84, 24.86], [-4.01, -0.0, 6.78], [-5.98, -5.96, 6.73], [-6.06, -6.05, 8.63], [-1.97, 0.07, 8.64], [-7.98, -5.98, 8.64], [-4.01, 0.0, 10.68], [-5.98, -5.96, 10.67], [-6.08, -6.06, 12.64], [-1.96, 0.08, 12.64], [-7.96, -5.97, 12.64], [-4.01, 0.01, 14.63], [-5.98, -5.97, 14.63], [-6.08, -6.06, 16.61], [-1.96, 0.08, 16.61], [-7.96, -5.97, 16.61], [-4.01, 0.01, 18.6], [-5.98, -5.97, 18.6], [-6.04, -6.04, 20.53], [-1.98, 0.02, 20.57], [-7.96, -5.99, 20.63], [-4.07, 0.11, 22.87], [-5.86, -6.22, 22.67], [-5.62, -6.1, 24.52], [-1.86, -0.23, 24.83], [-7.28, -5.89, 25.03], [-8.01, 4.01, 6.78], [-9.98, -1.95, 6.73], [-10.07, -2.04, 8.63], [-10.0, -3.95, 8.64], [-3.96, -5.98, 8.64], [-12.04, -4.01, 10.68], [-9.98, -1.95, 10.67], [-10.08, -2.05, 12.64], [-10.0, -3.93, 12.64], [-3.95, -5.97, 12.64], [-12.05, -4.01, 14.63], [-9.98, -1.95, 14.63], [-10.08, -2.05, 16.61], [-10.0, -3.93, 16.61], [-3.95, -5.97, 16.61], [-12.05, -4.01, 18.6], [-9.98, -1.95, 18.6], [-9.98, -1.99, 20.49], [-9.99, -3.93, 20.58], [-3.96, -5.97, 20.57], [-3.99, -7.96, 22.36], [-9.95, -1.93, 22.79], [-9.91, -1.83, 24.72], [-10.53, -3.75, 24.86], [-3.78, -5.3, 24.86], [-2.83, -2.75, 37.97], [-4.83, -1.75, 38.18], [-3.84, -4.76, 35.84], [-2.83, -2.75, 35.91], [-2.83, -2.75, 33.67], [-8.85, 0.26, 33.67], [-3.84, -4.76, 31.4], [-2.82, -2.74, 31.42], [-2.85, -2.83, 29.18], [-3.84, -4.74, 29.17], [-3.91, -4.83, 26.95], [-2.78, -2.71, 26.94], [-6.84, -0.74, 37.97], [-8.84, 0.26, 38.18], [-7.85, -2.75, 35.84], [-6.84, -0.74, 35.91], [-6.84, -0.74, 33.67], [-4.84, -1.75, 33.67], [-7.85, -2.75, 31.36], [-6.85, -0.76, 31.44], [-6.8, -0.69, 29.21], [-7.85, -2.75, 29.19], [-7.8, -2.71, 27.04], [-6.83, -0.78, 26.97], [-7.83, 2.27, 37.97], [-1.82, -0.74, 38.18], [-8.85, 0.26, 35.84], [-7.84, 2.27, 35.91], [-7.84, 2.27, 33.67], [-5.83, 1.26, 33.67], [-8.85, 0.26, 31.37], [-7.85, 2.27, 31.44], [-7.76, 2.22, 29.2], [-8.84, 0.25, 29.17], [-8.88, 0.3, 26.99], [-7.83, 2.25, 26.91], [-4.85, -6.76, 37.97], [-6.85, -5.76, 38.18], [-1.83, -0.74, 35.84], [-4.85, -6.76, 35.91], [-4.85, -6.76, 33.67], [-10.86, -3.75, 33.67], [-1.81, -0.74, 31.37], [-4.85, -6.77, 31.44], [-4.82, -6.67, 29.2], [-1.81, -0.73, 29.22], [-1.81, -0.61, 27.09], [-4.89, -6.74, 26.96], [-3.83, 0.26, 37.97], [-5.83, 1.26, 38.18], [-4.84, -1.75, 35.84], [-3.83, 0.26, 35.91], [-3.83, 0.26, 33.67], [-1.83, -0.74, 33.67], [-4.83, -1.77, 31.39], [-3.82, 0.25, 31.46], [-3.9, 0.3, 29.26], [-4.82, -1.75, 29.21], [-4.72, -1.75, 27.04], [-3.82, 0.25, 27.07], [-8.86, -4.75, 37.97], [-10.86, -3.75, 38.18], [-5.83, 1.26, 35.84], [-8.86, -4.76, 35.91], [-8.86, -4.76, 33.67], [-6.86, -5.76, 33.67], [-5.85, 1.25, 31.43], [-8.86, -4.75, 31.45], [-8.92, -4.84, 29.24], [-5.84, 1.25, 29.23], [-5.83, 1.14, 27.02], [-8.88, -4.76, 27.01], [-9.85, -1.74, 37.97], [-3.84, -4.76, 38.18], [-10.86, -3.75, 35.84], [-9.86, -1.75, 35.91], [-9.86, -1.75, 33.67], [-7.85, -2.75, 33.67], [-10.87, -3.76, 31.39], [-9.85, -1.75, 31.42], [-9.93, -1.71, 29.16], [-10.87, -3.75, 29.19], [-10.8, -3.85, 27.01], [-9.87, -1.78, 26.95], [-5.84, -3.75, 37.97], [-7.85, -2.75, 38.18], [-6.86, -5.76, 35.84], [-5.85, -3.75, 35.91], [-5.85, -3.75, 33.67], [-3.84, -4.76, 33.67], [-6.85, -5.74, 31.4], [-5.85, -3.75, 31.43], [-5.78, -3.78, 29.2], [-6.87, -5.75, 29.24], [-6.99, -5.73, 27.07], [-5.85, -3.73, 26.9]], "largest_force_eV_per_A": 0.058}, "notes_on_the_results": {"known_limit": "Against measurements of liquid metals on crystals with a gap, this method's works of separation did worse than predicting no change. They are those of ideal, clean faces, and can be many times the measured ones, above all on diamond, SiC and nitrides. ", "warnings": ["The Fermi level has reached r²SCAN's own conduction band, whose carriers hold it back, so the barriers are less sure. The edges are read just behind the relaxed atoms.", "The crystals have begun to react or mix, and the values include that. These atoms have lost at least half of their shortest bonds to their own crystal, and are bonded to the other: 2 O of BaTiO₃ (from Ti to Ta)."]}, "run_times": ["structure search with the learned potential PET-MAD and D3 (221 atoms): 408 s on 16 vCPUs (AMD EPYC).", "r²SCAN+rVV10 potentials and edges of a bulk crystal in our DFT code (5 atoms): 17 s on 16 vCPUs (Intel Xeon).", "HSE06 band edges of a bulk crystal in our DFT code (5 atoms): 19 s on 16 vCPUs (Intel Xeon).", "r²SCAN+rVV10 relaxation of a slab in our DFT code, 6 runs (96 to 221 atoms): 63 to 3,906 s each on 16 vCPUs (AMD EPYC, Intel Xeon).", "r²SCAN+rVV10 single point of a slab in our DFT code, 2 runs (221 atoms): 351 to 432 s each on 60 vCPUs (Intel Xeon).", "r²SCAN+rVV10 single point of a slab in our DFT code, 3 runs (96 to 125 atoms): 91 to 214 s each on 16 vCPUs (AMD EPYC, Intel Xeon)."]}